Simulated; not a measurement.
{"material": "Cmc2₁ K₂Se₃(110) on R-3m RbDyS₂(10-14)", "family": "junctions of semiconductors and insulators", "design": {"substrate": "RbDyS2", "film": "K2Se3", "fit": 1}, "method": "One abrupt interface between two stoichiometric slabs in vacuum, at 0 K, with the film strained to the substrate. Indices are on the axes of each space group's standard setting. Each crystal was relaxed beforehand in r²SCAN+rVV10 in VASP. The learned potential PET-MAD ranked its faces and endings, and with D3 chose the arrangement, and but for magnetic metals and some other magnets set the film's thinning and inner displacements and each slab's far face, which DFT holds as they are. r²SCAN+rVV10 in our DFT code (PAW, 480 eV, dipole correction) relaxed up to 6 Å on each side of the interface, and the same atoms of each slab alone, for up to three pairs of endings. The values are those of the pair with the highest work of separation less the cost of its two cuts, which is the potential's less what the bare slabs gain in DFT. Band edges are those of the unstrained bulk crystals in HSE06, plus any spin–orbit shift from r²SCAN in VASP, lined up by the atoms' potentials in each slab's middle, and followed to the interface along any field there.", "check_against_measurements": {"summary": "The valence offsets were compared with published measurements on 103 pairs, whatever face was measured, and the conduction offsets on 40, many of them derived from measured gaps. They were 0.91 and 0.93 eV off (root mean square). Half of the valence offsets were within 0.38 eV, but 19 missed by over 1 eV, and the worst by 3.9 eV. Sorted afterwards, those with a face that is said to be made neutral by a partly filled plane, or with a warning of a field, did no better than predicting no change, and those with a gap of over 6 eV were about 1.2 eV off. The work and the dipole are unchecked. About a fifth of the library was added after this comparison: most of its magnets, ordered alloys and semimetals, every crystal of over 24 atoms, and those with Pr, Nd or a noble gas.", "properties": {"valence offset": {"bar": "missed, with a mean error in a change of 0.92 eV, against a bar of 0.35 and 1.76 for predicting no change", "least_change_taken_as_resolved": "0.95 eV"}, "conduction offset": {"bar": "missed, with a mean error in a change of 0.70 eV, against a bar of 0.35 and 1.42 for predicting no change", "least_change_taken_as_resolved": "0.95 eV"}}}, "known_limit": "Where our DFT code holds a lanthanide's 4f shell in the core, it uses pslibrary's PAW files with an added f projector. That projector was set by agreement with VASP, so a repeat in VASP isn't wholly independent.", "warnings": ["The 4f electrons of Dy are held in the core, as for a trivalent atom, by pslibrary's PAW files with an added f projector that was set by agreement with VASP.", "Nothing tests how far the two crystals would react in time, or whether this interface could be grown. Other faces, endings or oxygen contents can give very different values."], "substrate": {"formula": "RbDyS2", "space_group": "R-3m", "lattice_lengths_A": [4.041, 4.041, 22.827], "face": "(10-14)", "cells_in_the_ending": 1, "outer_planes_before_relaxing": "RbDyS, S at 0.5 Å, RbDyS at 3.1 Å", "on_the_relaxed_bare_face": "each element's outermost atom lies at a depth of 0.0 Å for Rb, 0.1 Å for S and 0.5 Å for Dy", "hse06_gap_eV": 3.14, "r2scan_rvv10_gap_without_spin_orbit_coupling_eV": 2.6, "spin_orbit_coupling_included": true, "bare_ionisation_energy_eV": 5.17, "bare_electron_affinity_eV": 2.03}, "film": {"formula": "K2Se3", "space_group": "Cmc2_1", "lattice_lengths_A": [7.626, 10.361, 7.578], "face": "(110)", "cells_in_the_ending": 1, "outer_planes_before_relaxing": "KSe, Se at 1.3 Å, KSe at 2.0 Å", "on_the_relaxed_bare_face": "each element's outermost atom lies at a depth of 0.0 Å for Se and 0.2 Å for K", "note": "The lattice lengths are the unstrained crystal's, and the bare levels the strained film's.", "hse06_gap_eV": 1.48, "r2scan_rvv10_gap_without_spin_orbit_coupling_eV": 0.92, "spin_orbit_coupling_included": true, "bare_ionisation_energy_eV": 4.64, "bare_electron_affinity_eV": 3.16}, "fit": "3 cells of K₂Se₃(110) on 4 of RbDyS₂(10-14), with [1-1-2] along [3-2-1-1], in 144.3 Å² and 232 atoms; the film is strained by +1.6% and −2.9% in the plane and +0.4% along its normal", "values": {"valence_offset_eV": 0.44, "conduction_offset_eV": -1.22, "work_of_separation_J_per_m2": 0.29, "shortest_distance_across_A": 2.97, "interface_dipole_eV": -0.09, "alignment": "straddling (type I), with the lower conduction edge in K₂Se₃ and the higher valence edge in K₂Se₃"}, "standard_errors": {}, "definitions": {"valence_offset_eV": "The film's valence edge less the substrate's.", "conduction_offset_eV": "The film's conduction edge less the substrate's.", "work_of_separation_J_per_m2": "The energy to part the interface into two relaxed slabs, with the film still strained.", "shortest_distance_across_A": "The shortest distance between an atom of the substrate and one of the film.", "interface_dipole_eV": "How far joining raises the film's levels against the substrate's, from where a common vacuum level puts them."}, "search": ["the learned potential PET-MAD, with D3's dispersion, relaxed 32 placings, and has a work of separation of 0.31 J/m² for this one", "RbDyS₂ ends, before relaxing and in one cell of its face, in RbDyS, S at 0.5 Å, RbDyS at 3.1 Å", "K₂Se₃ ends, before relaxing and in one cell of its face, in KSe, Se at 1.3 Å, KSe at 2.0 Å", "the potential has no spin, and was given Y in place of Dy"], "other_endings": [], "bonding": "shortest distance across 2.97 Å (Se–Dy, the film's atom first); contacts within 1.17 times their covalent radii and 0.7 Å of both atoms' shortest: Se–Dy 0.7 per nm² at 2.97 Å, K–S 2.8 per nm² at 3.20–3.56 Å, Se–Rb 2.8 per nm² at 3.40–3.90 Å, K–Rb 1.4 per nm² at 3.40–3.82 Å, K–Dy 0.7 per nm² at 3.77 Å", "structure": {"cell_A": [[4.041, 8.926, 0.0], [-12.124, 8.926, 0.0], [0.0, 0.0, 60.48]], "symbols": "S Rb Dy S S Rb Dy S S Rb Dy S S Rb Dy S S Rb Dy S S Rb Dy S S Rb Dy S S Rb Dy S S Rb Dy S S Rb Dy S S Rb Dy S S Rb Dy S S Rb Dy S S Rb Dy S S Rb Dy S S Rb Dy S S Rb Dy S S Rb Dy S S Rb Dy S S Rb Dy S S Rb Dy S S Rb Dy S S Rb Dy S S Rb Dy S S Rb Dy S S Rb Dy S S Rb Dy S S Rb Dy S K Se Se K Se Se K Se Se K K Se Se K Se Se K Se Se K K Se Se K Se Se K Se Se K K Se Se K Se Se K Se Se K K Se Se K Se Se K Se Se K K Se Se K Se Se K Se Se K K Se Se K Se Se K Se Se K K Se Se K Se Se K Se Se K K Se Se K Se Se K Se Se K K Se Se K Se Se K Se Se K K Se Se K Se Se K Se Se K K Se Se K Se Se K Se Se K", "substrate_atoms": 112, "positions_from_the_learned_potential_A": [[-6.06, 9.46, 7.89], [-8.08, 15.71, 7.85], [-8.08, 11.18, 8.33], [-6.06, 13.1, 8.32], [-8.08, 11.28, 10.97], [-10.1, 8.65, 11.07], [-6.06, 13.19, 11.07], [-8.08, 6.1, 11.29], [-6.06, 13.13, 13.86], [-8.08, 10.53, 14.08], [-8.08, 15.0, 14.08], [-10.1, 7.93, 14.31], [-8.08, 14.96, 16.84], [-6.06, 12.36, 17.07], [-10.1, 7.9, 17.07], [-4.04, 9.76, 17.29], [-10.1, 7.87, 19.82], [-8.08, 14.19, 20.05], [-8.08, 9.73, 20.05], [-6.06, 11.59, 20.27], [-8.09, 9.69, 22.81], [-6.06, 16.07, 23.16], [-6.09, 11.51, 23.07], [-4.07, 13.41, 23.14], [-5.99, 11.52, 25.82], [-8.03, 8.83, 27.22], [-8.07, 13.42, 26.05], [-6.06, 15.25, 26.39], [-2.02, 9.46, 7.89], [-8.08, 6.78, 7.85], [-4.04, 11.18, 8.33], [-2.02, 13.1, 8.32], [-4.04, 11.28, 10.97], [-6.06, 8.65, 11.07], [-2.02, 13.19, 11.07], [-4.04, 6.1, 11.29], [-2.02, 13.13, 13.86], [-4.04, 10.53, 14.08], [-8.08, 6.07, 14.08], [-6.06, 7.93, 14.31], [-8.08, 6.04, 16.84], [-2.02, 12.36, 17.07], [-6.06, 7.9, 17.07], [-0.0, 9.76, 17.29], [-6.06, 7.87, 19.82], [-4.04, 14.19, 20.05], [-4.04, 9.73, 20.05], [-2.02, 11.59, 20.27], [-4.04, 9.67, 22.81], [-6.12, 7.15, 23.03], [-2.04, 11.51, 23.04], [-4.06, 4.52, 23.12], [-2.05, 11.6, 25.8], [-4.0, 8.87, 26.09], [-4.06, 13.52, 25.77], [-6.11, 6.29, 26.12], [-10.1, 9.46, 7.89], [0.01, 6.78, 7.85], [-0.0, 2.26, 8.33], [-10.1, 13.1, 8.32], [0.0, 2.36, 10.97], [2.02, 8.65, 11.07], [-10.1, 13.19, 11.07], [-8.08, 15.03, 11.29], [-10.1, 13.13, 13.86], [0.0, 1.61, 14.08], [-0.0, 6.07, 14.08], [2.02, 7.93, 14.31], [0.0, 6.04, 16.84], [-10.1, 12.36, 17.07], [2.02, 7.9, 17.07], [-8.08, 9.76, 17.29], [2.02, 7.87, 19.82], [-0.0, 5.27, 20.05], [0.0, 0.8, 20.05], [-10.1, 11.59, 20.27], [0.0, 0.78, 22.82], [2.06, 7.12, 23.1], [-10.06, 11.54, 23.07], [-8.06, 13.41, 23.27], [-10.12, 11.57, 25.86], [-0.05, 0.18, 26.07], [0.05, 4.59, 25.81], [2.04, 6.32, 26.29], [2.02, 9.46, 7.89], [-4.04, 6.78, 7.85], [-0.0, 11.18, 8.33], [-2.02, 4.17, 8.32], [0.0, 11.28, 10.97], [-2.02, 8.65, 11.07], [-2.02, 4.27, 11.07], [-0.0, 6.1, 11.29], [-2.02, 4.21, 13.86], [-0.0, 10.53, 14.08], [-4.04, 6.07, 14.08], [-2.02, 7.93, 14.31], [-4.04, 6.04, 16.84], [-2.02, 3.44, 17.07], [-2.02, 7.9, 17.07], [-0.0, 0.84, 17.29], [-2.02, 7.87, 19.82], [-4.04, 5.27, 20.05], [-0.0, 9.73, 20.05], [-2.02, 2.67, 20.27], [0.01, 9.69, 22.84], [-2.0, 7.13, 23.11], [-2.02, 2.62, 23.04], [0.03, 4.53, 23.17], [-2.03, 2.76, 25.75], [0.01, 9.02, 26.43], [-4.1, 4.58, 25.73], [-2.03, 6.24, 26.36], [-2.19, 12.45, 52.43], [-1.35, 9.2, 52.63], [-3.27, 9.64, 51.33], [-5.96, 7.59, 50.52], [-3.83, 4.91, 50.57], [-2.47, 10.81, 49.4], [-1.94, 7.44, 49.38], [-5.33, 4.9, 48.71], [-4.74, 6.89, 47.5], [-5.06, 10.27, 47.4], [-7.84, 7.49, 46.37], [-0.75, 7.0, 46.27], [-2.66, 7.85, 45.1], [-5.24, 5.69, 44.41], [-5.69, 9.02, 44.34], [-1.69, 9.06, 43.27], [-1.17, 5.66, 43.18], [-7.23, 9.07, 42.51], [-3.94, 5.12, 41.33], [-4.26, 8.5, 41.23], [-7.04, 5.72, 40.2], [-2.65, 11.19, 40.1], [-1.86, 6.08, 38.93], [-4.43, 3.92, 38.24], [-4.89, 7.26, 38.17], [-0.89, 7.3, 37.1], [-3.06, 9.84, 37.02], [-6.43, 7.3, 36.34], [-5.83, 9.3, 35.16], [-3.46, 6.73, 35.06], [-2.2, 12.91, 34.06], [-1.87, 9.45, 33.96], [-3.75, 10.35, 32.76], [-6.34, 8.16, 32.1], [-4.17, 5.52, 31.9], [0.0, 5.49, 30.91], [-2.17, 8.09, 30.95], [-5.46, 5.82, 29.9], [-4.9, 8.02, 29.24], [-2.51, 4.65, 29.14], [0.51, 6.5, 52.43], [1.34, 3.25, 52.63], [-0.58, 3.69, 51.33], [0.78, 10.57, 50.52], [2.9, 7.89, 50.57], [0.22, 4.86, 49.4], [-11.37, 10.42, 49.38], [1.41, 7.88, 48.71], [2.0, 9.87, 47.5], [-2.37, 4.32, 47.4], [-1.11, 10.46, 46.37], [-10.18, 9.98, 46.27], [0.03, 1.9, 45.1], [1.5, 8.67, 44.41], [-3.0, 3.07, 44.34], [1.0, 3.11, 43.27], [-10.6, 8.63, 43.18], [-0.5, 12.05, 42.51], [2.8, 8.1, 41.33], [-1.57, 2.55, 41.23], [-0.3, 8.69, 40.2], [0.05, 5.24, 40.1], [-11.29, 9.06, 38.93], [2.3, 6.9, 38.24], [1.84, 10.23, 38.17], [-10.32, 10.27, 37.1], [-0.37, 3.89, 37.02], [0.3, 10.28, 36.34], [-3.14, 3.35, 35.16], [-0.77, 0.78, 35.06], [0.48, 6.9, 34.09], [0.82, 3.44, 33.93], [-1.05, 4.35, 32.73], [0.41, 11.11, 32.1], [2.65, 8.41, 32.12], [-9.56, 8.42, 30.8], [0.49, 2.09, 30.87], [1.13, 8.55, 30.28], [1.98, 10.29, 28.89], [-8.3, 16.32, 29.05], [-8.92, 9.48, 52.43], [-8.09, 6.23, 52.63], [-5.97, 15.59, 51.33], [-8.65, 13.54, 50.52], [-6.53, 10.86, 50.57], [-9.21, 7.83, 49.4], [-4.63, 13.39, 49.38], [-8.02, 10.85, 48.71], [-7.43, 12.84, 47.5], [-7.76, 16.22, 47.4], [1.59, 4.51, 46.37], [-3.45, 12.95, 46.27], [-5.36, 13.8, 45.1], [-7.93, 11.64, 44.41], [-8.39, 14.98, 44.34], [-4.39, 15.02, 43.27], [-3.86, 11.61, 43.18], [2.2, 6.09, 42.51], [-6.63, 11.07, 41.33], [-6.96, 14.45, 41.23], [-9.73, 11.67, 40.2], [-9.38, 8.21, 40.1], [-4.56, 12.03, 38.93], [-7.13, 9.87, 38.24], [-7.59, 13.21, 38.17], [-3.59, 13.25, 37.1], [-5.75, 15.79, 37.02], [-9.13, 13.25, 36.34], [-8.53, 15.25, 35.16], [-6.16, 12.68, 35.06], [-8.95, 9.87, 34.05], [-8.62, 6.47, 33.9], [-6.49, 16.24, 32.7], [-9.01, 13.99, 32.1], [-6.84, 11.43, 31.97], [-2.71, 11.46, 30.9], [-4.76, 14.11, 30.86], [-8.32, 11.44, 30.1], [-7.43, 13.35, 28.92], [-5.26, 11.04, 29.01]], "relaxed_positions_A": [[-6.06, 9.46, 7.89], [-8.08, 15.71, 7.85], [-8.08, 11.18, 8.33], [-6.06, 13.1, 8.32], [-8.08, 11.28, 10.97], [-10.1, 8.65, 11.07], [-6.06, 13.19, 11.07], [-8.08, 6.1, 11.29], [-6.06, 13.13, 13.86], [-8.08, 10.53, 14.08], [-8.08, 15.0, 14.08], [-10.1, 7.93, 14.31], [-8.08, 14.96, 16.84], [-6.06, 12.36, 17.07], [-10.1, 7.9, 17.07], [-4.04, 9.76, 17.29], [-10.1, 7.87, 19.82], [-8.08, 14.19, 20.05], [-8.08, 9.73, 20.05], [-6.06, 11.59, 20.27], [-8.1, 9.68, 22.82], [-6.06, 16.08, 23.16], [-6.09, 11.5, 23.06], [-4.07, 13.41, 23.14], [-6.0, 11.51, 25.81], [-8.03, 8.86, 27.06], [-8.08, 13.41, 26.01], [-6.08, 15.22, 26.42], [-2.02, 9.46, 7.89], [-8.08, 6.78, 7.85], [-4.04, 11.18, 8.33], [-2.02, 13.1, 8.32], [-4.04, 11.28, 10.97], [-6.06, 8.65, 11.07], [-2.02, 13.19, 11.07], [-4.04, 6.1, 11.29], [-2.02, 13.13, 13.86], [-4.04, 10.53, 14.08], [-8.08, 6.07, 14.08], [-6.06, 7.93, 14.31], [-8.08, 6.04, 16.84], [-2.02, 12.36, 17.07], [-6.06, 7.9, 17.07], [0.0, 9.76, 17.29], [-6.06, 7.87, 19.82], [-4.04, 14.19, 20.05], [-4.04, 9.73, 20.05], [-2.02, 11.59, 20.27], [-4.04, 9.67, 22.81], [-6.12, 7.15, 23.02], [-2.04, 11.5, 23.02], [-4.06, 4.51, 23.12], [-2.05, 11.6, 25.79], [-4.0, 8.85, 26.07], [-4.06, 13.49, 25.75], [-6.11, 6.27, 26.11], [-10.1, 9.46, 7.89], [0.01, 6.78, 7.85], [-0.0, 2.26, 8.33], [-10.1, 13.1, 8.32], [0.0, 2.36, 10.97], [2.02, 8.65, 11.07], [-10.1, 13.19, 11.07], [-8.08, 15.03, 11.29], [-10.1, 13.13, 13.86], [0.0, 1.61, 14.08], [0.0, 6.07, 14.08], [2.02, 7.93, 14.31], [0.0, 6.04, 16.84], [-10.1, 12.36, 17.07], [2.02, 7.9, 17.07], [-8.08, 9.76, 17.29], [2.02, 7.87, 19.82], [0.0, 5.27, 20.05], [0.0, 0.8, 20.05], [-10.1, 11.59, 20.27], [0.0, 0.78, 22.82], [2.06, 7.12, 23.07], [-10.06, 11.53, 23.06], [-8.06, 13.41, 23.27], [-10.13, 11.56, 25.84], [-0.06, 0.17, 26.04], [0.04, 4.58, 25.79], [2.05, 6.31, 26.28], [2.02, 9.46, 7.89], [-4.04, 6.78, 7.85], [-0.0, 11.18, 8.33], [-2.02, 4.17, 8.32], [0.0, 11.28, 10.97], [-2.02, 8.65, 11.07], [-2.02, 4.27, 11.07], [-0.0, 6.1, 11.29], [-2.02, 4.21, 13.86], [0.0, 10.53, 14.08], [-4.04, 6.07, 14.08], [-2.02, 7.93, 14.31], [-4.04, 6.04, 16.84], [-2.02, 3.44, 17.07], [-2.02, 7.9, 17.07], [0.0, 0.84, 17.29], [-2.02, 7.87, 19.82], [-4.04, 5.27, 20.05], [0.0, 9.73, 20.05], [-2.02, 2.67, 20.27], [0.01, 9.69, 22.84], [-2.0, 7.13, 23.08], [-2.02, 2.61, 23.02], [0.02, 4.52, 23.17], [-2.03, 2.74, 25.75], [-0.01, 9.01, 26.38], [-4.11, 4.56, 25.72], [-2.03, 6.23, 26.36], [-2.23, 12.52, 52.41], [-1.4, 9.26, 52.62], [-3.32, 9.71, 51.31], [-6.0, 7.66, 50.5], [-3.88, 4.98, 50.56], [-2.52, 10.87, 49.38], [-1.98, 7.5, 49.36], [-5.37, 4.96, 48.69], [-4.78, 6.95, 47.48], [-5.11, 10.33, 47.38], [-7.89, 7.55, 46.35], [-0.8, 7.07, 46.25], [-2.71, 7.91, 45.08], [-5.28, 5.75, 44.39], [-5.74, 9.09, 44.32], [-1.74, 9.13, 43.25], [-1.21, 5.72, 43.17], [-7.28, 9.13, 42.49], [-3.98, 5.19, 41.31], [-4.31, 8.56, 41.21], [-7.08, 5.78, 40.19], [-2.69, 11.25, 40.09], [-1.91, 6.14, 38.91], [-4.48, 3.99, 38.22], [-4.94, 7.32, 38.16], [-0.94, 7.36, 37.09], [-3.1, 9.9, 37.0], [-6.48, 7.36, 36.32], [-5.88, 9.37, 35.14], [-3.51, 6.79, 35.05], [-2.23, 12.91, 34.0], [-1.86, 9.47, 33.93], [-3.74, 10.33, 32.71], [-6.36, 8.17, 32.09], [-4.15, 5.54, 31.92], [0.03, 5.51, 30.91], [-2.16, 8.1, 30.91], [-5.45, 5.81, 29.93], [-4.92, 8.0, 29.25], [-2.5, 4.67, 29.12], [0.46, 6.57, 52.41], [1.3, 3.31, 52.62], [-0.62, 3.76, 51.31], [0.73, 10.63, 50.5], [2.86, 7.95, 50.56], [0.18, 4.92, 49.38], [-11.41, 10.48, 49.36], [1.36, 7.94, 48.69], [1.95, 9.93, 47.48], [-2.41, 4.38, 47.38], [-1.15, 10.52, 46.35], [-10.23, 10.04, 46.25], [-0.01, 1.96, 45.08], [1.46, 8.73, 44.39], [-3.04, 3.14, 44.32], [0.96, 3.18, 43.25], [-10.64, 8.7, 43.17], [-0.54, 12.11, 42.49], [2.75, 8.16, 41.31], [-1.61, 2.61, 41.21], [-0.35, 8.76, 40.19], [0.0, 5.3, 40.09], [-11.34, 9.12, 38.91], [2.26, 6.96, 38.22], [1.8, 10.29, 38.16], [-10.37, 10.33, 37.09], [-0.41, 3.95, 37.0], [0.26, 10.34, 36.32], [-3.18, 3.42, 35.14], [-0.81, 0.84, 35.05], [0.46, 6.91, 34.05], [0.83, 3.46, 33.92], [-1.05, 4.34, 32.71], [0.42, 11.11, 32.06], [2.67, 8.46, 32.12], [-9.52, 8.45, 30.82], [0.49, 2.09, 30.85], [1.16, 8.53, 30.28], [1.95, 10.27, 28.86], [-8.29, 16.32, 28.98], [-8.97, 9.54, 52.41], [-8.13, 6.29, 52.62], [-6.01, 15.66, 51.31], [-8.7, 13.61, 50.5], [-6.57, 10.93, 50.56], [-9.25, 7.9, 49.38], [-4.68, 13.45, 49.36], [-8.07, 10.91, 48.69], [-7.48, 12.9, 47.48], [-7.8, 16.28, 47.38], [1.54, 4.57, 46.35], [-3.49, 13.02, 46.25], [-5.4, 13.86, 45.08], [-7.97, 11.71, 44.39], [-8.43, 15.04, 44.32], [-4.43, 15.08, 43.25], [-3.91, 11.67, 43.17], [2.15, 6.16, 42.49], [-6.68, 11.14, 41.31], [-7.0, 14.51, 41.21], [-9.78, 11.73, 40.19], [-9.43, 8.27, 40.09], [-4.6, 12.09, 38.91], [-7.17, 9.94, 38.22], [-7.63, 13.27, 38.16], [-3.63, 13.31, 37.09], [-5.8, 15.85, 37.0], [-9.17, 13.31, 36.32], [-8.57, 15.32, 35.14], [-6.2, 12.74, 35.05], [-8.99, 9.88, 34.01], [-8.62, 6.47, 33.89], [-6.49, 16.22, 32.67], [-9.0, 14.02, 32.07], [-6.83, 11.47, 31.98], [-2.69, 11.46, 30.87], [-4.76, 14.13, 30.81], [-8.3, 11.44, 30.12], [-7.42, 13.32, 28.9], [-5.26, 11.02, 28.96]], "largest_force_eV_per_A": 0.047}, "run_times": ["structure search with the learned potential PET-MAD and D3 (232 atoms): 409 s on 16 vCPUs (AMD EPYC).", "r²SCAN+rVV10 potentials and edges of a bulk crystal in our DFT code, 2 runs (4 to 10 atoms): 4 to 14 s each on 16 vCPUs (AMD EPYC).", "HSE06 band edges of a bulk crystal in our DFT code (4 atoms): 16 s on 16 vCPUs (AMD EPYC).", "HSE06 band edges of a bulk crystal in our DFT code (10 atoms): 18 s on 16 vCPUs (AMD EPYC).", "r²SCAN+rVV10 relaxation of a slab in our DFT code, 3 runs (112 to 232 atoms): 84 to 930 s each on 16 vCPUs (AMD EPYC, Intel Xeon).", "r²SCAN+rVV10 single point of a slab in our DFT code, 3 runs (112 to 232 atoms): 56 to 322 s each on 16 vCPUs (AMD EPYC, Intel Xeon)."]}